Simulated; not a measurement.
{"material": "P4/mmm FePt(101) on P2₁/c La₂SiO₅(010)", "family": "metals on semiconductors and insulators", "design": {"substrate": "La2SiO5", "film": "FePt", "fit": 1}, "method": "One abrupt interface between two stoichiometric slabs in vacuum, at 0 K, with the film strained to the substrate. Indices are on the axes of each space group's standard setting. Each crystal was relaxed beforehand in r²SCAN+rVV10 in VASP. The learned potential PET-MAD ranked its faces and endings, and with D3 chose the arrangement, and but for magnetic metals and some other magnets set the film's thinning and inner displacements and each slab's far face, which DFT holds as they are. r²SCAN+rVV10 in our DFT code (PAW, 480 eV, dipole correction) relaxed up to 6 Å on each side of the interface, and the same atoms of each slab alone, for up to three pairs of endings. The values are those of the pair with the highest work of separation less the cost of its two cuts, which is the potential's less what the bare slabs gain in DFT. Band edges are those of the unstrained bulk crystals in HSE06, plus any spin–orbit shift from r²SCAN in VASP, lined up by the atoms' potentials in each slab's middle, and followed to the interface along any field there.", "check_against_measurements": {"summary": "The barriers were compared with published measurements on 249 pairs, whatever face was measured and with a pair's two barriers related by its measured gap, and were 0.45 eV off for electrons and 0.53 for holes (root mean square), with the largest misses on wide gaps. Their differences between two substrates under one metal beat predicting none, though for electrons only narrowly without the gaps of over 5 eV, but those between two metals on one substrate didn't: they were 0.44 eV off against 0.38, though 70% of those measured at 0.2 eV or more had the right sign. The works were compared with those of 62 pairs, mostly from liquid drops on ceramics or glass and then raised by 28% (the median by which the solid metals' calculated surface energies exceed their liquids' measured surface tensions), and were 0.76 J/m² too high on average, most of all on nitrides, SiC and diamond, and their differences were worse than predicting none (1.04 against 0.54 J/m²). The dipole is unchecked. Where two metals' barriers were calculated to differ by 0.65 eV or more, the measured difference was typically a third of that, so a ranking of metals is the calculation's, and may not hold in real contacts. The 25 electron barriers that were calculated at 0.6 eV or less, with 1.5 eV or more for holes, were 0.5 eV too low on average. About a fifth of the library was added after this comparison: most of its magnets, ordered alloys and semimetals, every crystal of over 24 atoms, and those with Pr, Nd or a noble gas. Eleven electron barriers with those metals, seven of them Cr's, were then 0.77 eV off, or 0.43 without Cr on BN, which was 2.2 eV too low. Three more were stopped unfinished.", "properties": {"electron barrier": {"bar": "missed, with an error in a change of substrate of 0.63 eV, against a bar of 0.40 and 1.31 for predicting no change", "least_change_taken_as_resolved": "0.65 eV"}, "hole barrier": {"bar": "missed, with an error in a change of substrate of 0.80 eV, against a bar of 0.40 and 1.71 for predicting no change", "least_change_taken_as_resolved": "0.8 eV"}}, "failed": {"a barrier's change between two metals on one substrate": "an error of 0.44 eV, against a bar of 0.40 and 0.38 for predicting no change", "work of separation": "an error in a change of 1.04 J/m², against a bar of 0.45 and 0.54 for predicting no change"}}, "known_limit": "Against measurements of liquid metals on crystals with a gap, this method's works of separation did worse than predicting no change. They are those of ideal, clean faces, and can be many times the measured ones, above all on diamond, SiC and nitrides.", "warnings": ["Only those faces of La₂SiO₅ that have small cells were tried, so it may have one of lower energy.", "Nothing tests how far the two crystals would react in time, or whether this interface could be grown. Other faces, endings or oxygen contents can give very different values."], "substrate": {"formula": "La2SiO5", "space_group": "P2_1/c", "lattice_lengths_A": [9.279, 7.502, 7.012], "face": "(010)", "cells_in_the_ending": 1, "outer_planes_before_relaxing": "O, La₂O₂ at 0.8 Å, SiO at 1.3 Å, O at 1.6 Å", "on_the_relaxed_bare_face": "each element's outermost atom lies at a depth of 0.0 Å for O, 0.9 Å for La and 1.2 Å for Si", "hse06_gap_eV": 6.24, "r2scan_rvv10_gap_without_spin_orbit_coupling_eV": 5.07, "spin_orbit_coupling_included": true, "bare_ionisation_energy_eV": 6.88, "bare_electron_affinity_eV": 0.64}, "film": {"formula": "FePt", "space_group": "P4/mmm", "lattice_lengths_A": [2.727, 2.727, 3.709], "face": "(101)", "cells_in_the_ending": 1, "outer_planes_before_relaxing": "FePt, FePt at 2.2 Å", "on_the_relaxed_bare_face": "each element's outermost atom lies at a depth of 0.0 Å for Fe and 0.1 Å for Pt", "note": "The lattice lengths are the unstrained crystal's, and the bare levels the strained film's.", "bare_work_function_eV": 4.94}, "fit": "5 cells of FePt(101) on 1 of La₂SiO₅(010), with [12-1] along [001], in 61.7 Å² and 140 atoms; the film is strained by +0.9% and −2.6% in the plane and +1.0% along its normal", "values": {"electron_barrier_eV": 2.78, "hole_barrier_eV": 3.46, "work_of_separation_J_per_m2": 1.33, "shortest_distance_across_A": 1.94, "interface_dipole_eV": 1.52}, "standard_errors": {}, "definitions": {"electron_barrier_eV": "The substrate's conduction edge less the Fermi level.", "hole_barrier_eV": "The Fermi level less the substrate's valence edge.", "work_of_separation_J_per_m2": "The energy to part the interface into two relaxed slabs, with the film still strained.", "shortest_distance_across_A": "The shortest distance between an atom of the substrate and one of the film.", "interface_dipole_eV": "How far joining raises the film's levels against the substrate's, from where a common vacuum level puts them."}, "search": ["the learned potential PET-MAD, with D3's dispersion, relaxed 32 placings, and has a work of separation of 1.20 J/m² for this one", "La₂SiO₅ ends, before relaxing and in one cell of its face, in O, La₂O₂ at 0.8 Å, SiO at 1.3 Å, O at 1.6 Å", "FePt ends, before relaxing and in one cell of its face, in FePt, FePt at 2.2 Å", "FePt's (101) is (111) on the fcc-like axes that are often used for it", "the potential has no spin, and was given Cr in place of Fe", "in the search, ferromagnetic FePt kept its bulk's structure throughout"], "other_endings": [], "bonding": "shortest distance across 1.94 Å (Fe–O, the film's atom first); contacts within 1.17 times their covalent radii and 0.7 Å of both atoms' shortest: Fe–O 4.9 per nm² at 1.94–2.09 Å, Pt–La 4.9 per nm² at 2.98–3.41 Å, Fe–La 1.6 per nm² at 3.18 Å", "structure": {"cell_A": [[7.012, 0.0, 0.0], [-2.962, 8.794, 0.0], [0.0, 0.0, 44.8]], "symbols": "O La O O La Si O O O O Si La O O La O O La O O La Si O O O O Si La O O La O O La O O La Si O O O O Si La O O La O O La O O La Si O O O O Si La O O La O O La O O La Si O O O O Si La O O La O Fe Pt Fe Pt Fe Pt Fe Pt Fe Pt Fe Pt Fe Pt Fe Pt Fe Pt Fe Pt Fe Pt Fe Pt Fe Pt Fe Pt Fe Pt Fe Pt Fe Pt Fe Pt Fe Pt Fe Pt Fe Pt Fe Pt Fe Pt Fe Pt Fe Pt Fe Pt Fe Pt Fe Pt Fe Pt Fe Pt", "substrate_atoms": 80, "positions_from_the_learned_potential_A": [[-0.28, 3.74, 6.72], [0.92, 5.48, 7.77], [-0.18, 1.08, 7.51], [1.03, 7.81, 7.52], [-1.1, 8.63, 7.56], [-0.38, 2.65, 7.87], [-1.25, 6.3, 7.95], [3.27, 5.42, 8.3], [0.81, 3.13, 8.93], [5.29, 2.62, 8.87], [4.55, 6.11, 9.02], [5.16, 0.14, 9.2], [2.8, 0.94, 9.32], [4.35, 7.7, 9.43], [3.1, 3.39, 9.71], [4.91, 5.21, 10.32], [1.33, 5.25, 10.36], [-0.47, 3.4, 11.08], [0.95, 7.77, 11.22], [6.35, 1.0, 11.24], [1.57, 0.08, 11.26], [1.12, 6.2, 11.64], [1.72, 2.57, 11.69], [4.19, 3.19, 11.96], [-0.13, 5.59, 12.5], [2.35, 6.22, 12.75], [2.91, 2.63, 12.8], [2.44, 8.69, 13.15], [-2.3, 7.8, 13.16], [3.11, 1.05, 13.21], [4.55, 5.37, 13.37], [2.68, 3.58, 14.07], [-0.83, 3.58, 14.11], [1.04, 5.37, 14.81], [6.62, 1.05, 14.97], [1.2, 7.8, 15.02], [-1.06, 8.69, 15.03], [-0.59, 2.63, 15.38], [-1.16, 6.22, 15.44], [3.38, 5.59, 15.69], [0.67, 3.2, 16.25], [5.21, 2.58, 16.5], [4.64, 6.17, 16.55], [5.11, 0.1, 16.9], [2.85, 0.99, 16.91], [-2.57, 7.74, 16.96], [3.01, 3.42, 17.12], [4.88, 5.21, 17.82], [1.37, 5.21, 17.86], [-0.5, 3.42, 18.56], [0.94, 7.74, 18.72], [6.35, 0.99, 18.77], [1.61, 0.1, 18.78], [1.13, 6.17, 19.13], [1.7, 2.58, 19.19], [4.18, 3.2, 19.44], [-0.15, 5.64, 19.97], [2.35, 6.22, 20.24], [2.92, 2.6, 20.29], [2.47, 8.71, 20.67], [-2.29, 7.77, 20.71], [3.11, 1.04, 20.73], [4.54, 5.37, 20.84], [2.66, 3.57, 21.54], [-0.74, 3.57, 21.42], [0.98, 5.38, 22.21], [-0.25, 1.11, 22.41], [1.2, 7.82, 22.56], [-1.08, 8.65, 22.71], [-0.56, 2.69, 22.76], [-1.2, 6.1, 23.0], [3.29, 5.5, 23.17], [0.64, 3.35, 23.63], [5.06, 2.54, 23.6], [4.52, 6.16, 24.01], [5.18, 0.21, 24.33], [2.85, 0.92, 24.76], [4.26, 7.74, 24.18], [2.95, 3.22, 24.24], [4.64, 5.29, 25.39], [2.96, 5.34, 38.08], [2.45, 2.7, 38.08], [1.9, 4.11, 35.86], [4.41, 4.98, 35.86], [0.84, 2.87, 33.64], [3.35, 3.75, 33.64], [2.8, 5.15, 31.42], [2.29, 2.52, 31.42], [1.74, 3.92, 29.21], [4.25, 4.8, 29.21], [3.7, 6.2, 26.99], [3.19, 3.56, 26.99], [0.97, 7.1, 38.08], [0.45, 4.46, 38.08], [-0.09, 5.86, 35.86], [2.42, 6.74, 35.86], [-1.15, 4.63, 33.64], [1.36, 5.51, 33.64], [0.81, 6.91, 31.42], [0.29, 4.27, 31.42], [-0.25, 5.68, 29.21], [2.26, 6.56, 29.21], [1.71, 7.96, 26.99], [1.2, 5.32, 26.99], [4.96, 3.58, 38.08], [4.44, 0.94, 38.08], [3.9, 2.35, 35.86], [-0.61, 3.23, 35.86], [2.84, 1.11, 33.64], [5.34, 1.99, 33.64], [4.8, 3.4, 31.42], [4.28, 0.76, 31.42], [3.74, 2.16, 29.21], [-0.77, 3.04, 29.21], [-1.31, 4.44, 26.99], [5.19, 1.81, 26.99], [-0.06, 1.82, 38.08], [3.48, 7.98, 38.08], [5.89, 0.59, 35.86], [1.39, 1.47, 35.86], [1.87, 8.15, 33.64], [0.33, 0.23, 33.64], [-0.22, 1.64, 31.42], [3.32, 7.79, 31.42], [5.73, 0.4, 29.21], [1.23, 1.28, 29.21], [0.68, 2.69, 26.99], [0.17, 0.05, 26.99], [1.94, 0.06, 38.08], [-1.54, 6.22, 38.08], [-2.09, 7.62, 35.86], [0.42, 8.5, 35.86], [3.86, 6.39, 33.64], [-0.64, 7.27, 33.64], [-1.19, 8.67, 31.42], [-1.7, 6.03, 31.42], [-2.25, 7.44, 29.21], [0.26, 8.32, 29.21], [2.68, 0.93, 26.99], [-0.8, 7.08, 26.99]], "relaxed_positions_A": [[-0.28, 3.74, 6.72], [0.92, 5.48, 7.77], [-0.18, 1.08, 7.51], [1.03, 7.81, 7.52], [-1.1, 8.63, 7.56], [-0.38, 2.65, 7.87], [-1.25, 6.3, 7.95], [3.27, 5.42, 8.3], [0.81, 3.13, 8.93], [5.29, 2.62, 8.87], [4.55, 6.11, 9.02], [5.16, 0.14, 9.2], [2.8, 0.94, 9.32], [4.35, 7.7, 9.43], [3.1, 3.39, 9.71], [4.91, 5.21, 10.32], [1.33, 5.25, 10.36], [-0.47, 3.4, 11.08], [0.95, 7.77, 11.22], [6.35, 1.0, 11.24], [1.57, 0.08, 11.26], [1.12, 6.2, 11.64], [1.72, 2.57, 11.69], [4.19, 3.19, 11.96], [-0.13, 5.59, 12.5], [2.35, 6.22, 12.75], [2.91, 2.63, 12.8], [2.44, 8.69, 13.15], [-2.3, 7.8, 13.16], [3.11, 1.05, 13.21], [4.55, 5.37, 13.37], [2.68, 3.58, 14.07], [-0.83, 3.58, 14.11], [1.04, 5.37, 14.81], [6.62, 1.05, 14.97], [1.2, 7.8, 15.02], [-1.06, 8.69, 15.03], [-0.59, 2.63, 15.38], [-1.16, 6.22, 15.44], [3.38, 5.59, 15.69], [0.67, 3.2, 16.25], [5.21, 2.58, 16.5], [4.64, 6.17, 16.55], [5.11, 0.1, 16.9], [2.85, 0.99, 16.91], [-2.57, 7.74, 16.96], [3.01, 3.42, 17.12], [4.88, 5.21, 17.82], [1.37, 5.21, 17.86], [-0.5, 3.42, 18.56], [0.94, 7.74, 18.72], [6.35, 0.99, 18.77], [1.61, 0.1, 18.78], [1.13, 6.17, 19.13], [1.7, 2.58, 19.19], [4.18, 3.2, 19.44], [-0.15, 5.62, 19.97], [2.34, 6.23, 20.25], [2.92, 2.6, 20.3], [2.46, 8.72, 20.68], [-2.3, 7.79, 20.71], [3.11, 1.04, 20.73], [4.52, 5.36, 20.84], [2.68, 3.56, 21.56], [-0.77, 3.57, 21.47], [0.98, 5.37, 22.21], [-0.27, 1.11, 22.47], [1.23, 7.85, 22.62], [-1.07, 8.63, 22.67], [-0.56, 2.69, 22.81], [-1.22, 6.11, 22.97], [3.26, 5.53, 23.12], [0.68, 3.36, 23.64], [5.09, 2.55, 23.71], [4.49, 6.16, 23.98], [5.24, 0.23, 24.39], [2.84, 0.9, 24.66], [4.27, 7.73, 24.25], [2.98, 3.3, 24.38], [4.54, 5.19, 25.29], [3.03, 5.38, 38.21], [2.51, 2.74, 38.21], [1.97, 4.14, 35.99], [4.48, 5.02, 35.99], [0.91, 2.91, 33.77], [3.42, 3.79, 33.77], [2.94, 5.27, 31.57], [2.4, 2.6, 31.58], [1.93, 4.14, 29.52], [4.44, 4.96, 29.28], [3.6, 5.92, 27.0], [2.97, 3.26, 27.36], [1.03, 7.14, 38.21], [0.52, 4.5, 38.21], [-0.03, 5.9, 35.99], [2.48, 6.78, 35.99], [-1.09, 4.67, 33.77], [1.42, 5.55, 33.77], [0.94, 7.03, 31.55], [0.4, 4.36, 31.59], [-0.04, 5.88, 29.49], [2.47, 6.72, 29.31], [1.57, 7.72, 27.2], [1.03, 5.08, 27.26], [5.02, 3.62, 38.21], [4.51, 0.98, 38.21], [3.96, 2.38, 35.99], [-0.54, 3.26, 35.99], [2.9, 1.15, 33.77], [5.41, 2.03, 33.77], [4.94, 3.51, 31.55], [4.41, 0.85, 31.6], [3.99, 2.36, 29.54], [-0.56, 3.25, 29.21], [-1.53, 4.35, 26.91], [5.04, 1.61, 27.27], [0.01, 1.86, 38.21], [3.54, 8.02, 38.21], [5.96, 0.62, 35.99], [1.45, 1.5, 35.99], [1.93, 8.18, 33.77], [0.39, 0.27, 33.77], [-0.08, 1.75, 31.51], [3.44, 7.89, 31.59], [5.98, 0.59, 29.48], [1.45, 1.47, 29.21], [0.52, 2.43, 27.03], [0.01, -0.19, 27.26], [2.0, 0.1, 38.21], [-1.48, 6.26, 38.21], [-2.02, 7.66, 35.99], [0.49, 8.54, 35.99], [3.93, 6.43, 33.77], [-0.57, 7.31, 33.77], [-1.05, 8.79, 31.56], [-1.58, 6.13, 31.59], [-2.03, 7.64, 29.5], [0.47, 8.53, 29.29], [2.55, 0.68, 26.57], [-0.9, 6.94, 27.33]], "largest_force_eV_per_A": 0.066}, "run_times": ["structure search with the learned potential PET-MAD and D3 (140 atoms): 256 s on 16 vCPUs (Intel Xeon).", "r²SCAN+rVV10 potentials and edges of a bulk crystal in our DFT code (32 atoms): 19 s on 16 vCPUs (Intel Xeon).", "HSE06 band edges of a bulk crystal in our DFT code (32 atoms): 12 s on 60 vCPUs (AMD EPYC).", "r²SCAN+rVV10 relaxation of a slab in our DFT code, 4 runs (60 to 140 atoms): 244 to 3,726 s each on 16 vCPUs (AMD EPYC).", "r²SCAN+rVV10 single point of a slab in our DFT code (140 atoms): 1,032 s on 60 vCPUs (Intel Xeon).", "r²SCAN+rVV10 single point of a slab in our DFT code, 2 runs (60 to 80 atoms): 78 to 199 s each on 16 vCPUs (AMD EPYC)."]}